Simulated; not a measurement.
{"material": "Fm-3m Pt(111) on Pnma LaGaO₃(110)", "family": "metals on semiconductors and insulators", "design": {"substrate": "LaGaO3", "film": "Pt", "fit": 1}, "method": "One abrupt interface between two stoichiometric slabs in vacuum, at 0 K, with the film strained to the substrate. Indices are on the axes of each space group's standard setting. Each crystal was relaxed beforehand in r²SCAN+rVV10 in VASP. The learned potential PET-MAD ranked its faces and endings, and with D3 chose the arrangement, and but for magnetic metals and some other magnets set the film's thinning and inner displacements and each slab's far face, which DFT holds as they are. r²SCAN+rVV10 in our DFT code (PAW, 480 eV, dipole correction) relaxed up to 6 Å on each side of the interface, and the same atoms of each slab alone, for up to three pairs of endings. The values are those of the pair with the highest work of separation less the cost of its two cuts, which is the potential's less what the bare slabs gain in DFT. Band edges are those of the unstrained bulk crystals in HSE06, plus any spin–orbit shift from r²SCAN in VASP, lined up by the atoms' potentials in each slab's middle, and followed to the interface along any field there.", "check_against_measurements": {"summary": "The barriers were compared with published measurements on 249 pairs, whatever face was measured and with a pair's two barriers related by its measured gap, and were 0.45 eV off for electrons and 0.53 for holes (root mean square), with the largest misses on wide gaps. Their differences between two substrates under one metal beat predicting none, though for electrons only narrowly without the gaps of over 5 eV, but those between two metals on one substrate didn't: they were 0.44 eV off against 0.38, though 70% of those measured at 0.2 eV or more had the right sign. The works were compared with those of 62 pairs, mostly from liquid drops on ceramics or glass and then raised by 28% (the median by which the solid metals' calculated surface energies exceed their liquids' measured surface tensions), and were 0.76 J/m² too high on average, most of all on nitrides, SiC and diamond, and their differences were worse than predicting none (1.04 against 0.54 J/m²). The dipole is unchecked. Where two metals' barriers were calculated to differ by 0.65 eV or more, the measured difference was typically a third of that, so a ranking of metals is the calculation's, and may not hold in real contacts. The 25 electron barriers that were calculated at 0.6 eV or less, with 1.5 eV or more for holes, were 0.5 eV too low on average. About a fifth of the library was added after this comparison: most of its magnets, ordered alloys and semimetals, every crystal of over 24 atoms, and those with Pr, Nd or a noble gas. Eleven electron barriers with those metals, seven of them Cr's, were then 0.77 eV off, or 0.43 without Cr on BN, which was 2.2 eV too low. Three more were stopped unfinished.", "properties": {"electron barrier": {"bar": "missed, with an error in a change of substrate of 0.63 eV, against a bar of 0.40 and 1.31 for predicting no change", "least_change_taken_as_resolved": "0.65 eV"}, "hole barrier": {"bar": "missed, with an error in a change of substrate of 0.80 eV, against a bar of 0.40 and 1.71 for predicting no change", "least_change_taken_as_resolved": "0.8 eV"}}, "failed": {"a barrier's change between two metals on one substrate": "an error of 0.44 eV, against a bar of 0.40 and 0.38 for predicting no change", "work of separation": "an error in a change of 1.04 J/m², against a bar of 0.45 and 0.54 for predicting no change"}}, "known_limit": "Against measurements of liquid metals on crystals with a gap, this method's works of separation did worse than predicting no change. They are those of ideal, clean faces, and can be many times the measured ones, above all on diamond, SiC and nitrides.", "warnings": ["Nothing tests how far the two crystals would react in time, or whether this interface could be grown. Other faces, endings or oxygen contents can give very different values."], "caution": "Some of these results are doubtful; see the notes after them.", "substrate": {"formula": "LaGaO3", "space_group": "Pnma", "lattice_lengths_A": [5.491, 7.771, 5.51], "face": "(110)", "cells_in_the_ending": 1, "outer_planes_before_relaxing": "LaO₂, O at 0.3 Å, Ga₂ at 1.2 Å, LaO₃ at 2.2 Å (the cut goes through a plane of La₂O₅, and leaves it partly filled, with LaO₂)", "on_the_relaxed_bare_face": "each element's outermost atom lies at a depth of 0.0 Å for O, 0.0 Å for La and 1.0 Å for Ga", "hse06_gap_eV": 5.5, "r2scan_rvv10_gap_without_spin_orbit_coupling_eV": 4.46, "spin_orbit_coupling_included": true, "bare_ionisation_energy_eV": 7.04, "bare_electron_affinity_eV": 1.53}, "film": {"formula": "Pt", "space_group": "Fm-3m", "lattice_lengths_A": [3.935, 3.935, 3.935], "face": "(111)", "cells_in_the_ending": 1, "outer_planes_before_relaxing": "Pt, Pt at 2.3 Å", "note": "The lattice lengths are the unstrained crystal's, and the bare levels the strained film's.", "bare_work_function_eV": 5.87}, "fit": "8 cells of Pt(111) on 1 of LaGaO₃(110), with [10-1] along [001], in 52.4 Å² and 138 atoms; the film is strained by −1.0% and −1.3% in the plane and +1.8% along its normal", "values": {"electron_barrier_eV": 2.78, "hole_barrier_eV": 2.72, "work_of_separation_J_per_m2": 1.21, "shortest_distance_across_A": 2.05, "interface_dipole_eV": 1.56}, "standard_errors": {"work_of_separation_J_per_m2": 0.02, "electron_barrier_eV": 0.1, "hole_barrier_eV": 0.1, "interface_dipole_eV": 0.06, "shortest_distance_across_A": 0.01}, "definitions": {"electron_barrier_eV": "The substrate's conduction edge less the Fermi level.", "hole_barrier_eV": "The Fermi level less the substrate's valence edge.", "work_of_separation_J_per_m2": "The energy to part the interface into two relaxed slabs, with the film still strained.", "shortest_distance_across_A": "The shortest distance between an atom of the substrate and one of the film.", "interface_dipole_eV": "How far joining raises the film's levels against the substrate's, from where a common vacuum level puts them.", "standard_errors": "Rough allowances for tied endings, a field in a slab, charge in r²SCAN's bands or a semimetal's gap on the k-mesh. They aren't statistical, and leave out the method's own error."}, "search": ["the learned potential PET-MAD, with D3's dispersion, relaxed 48 placings of 3 pairs of endings, and has a work of separation of 1.32 J/m² for this one", "LaGaO₃ ends, before relaxing and in one cell of its face, in LaO₂, O at 0.3 Å, Ga₂ at 1.2 Å, LaO₃ at 2.2 Å (the cut goes through a plane of La₂O₅, and leaves it partly filled, with LaO₂)"], "other_endings": ["in the same DFT with LaGaO₃ ending in LaO₂, O at 0.4 Å, Ga₂ at 1.2 Å, LaO₃ at 2.2 Å (the cut goes through a plane of La₂O₅, and leaves it partly filled, with LaO₂), which ranks 0.02 J/m² behind: electron barrier 2.98 eV, hole barrier 2.53 eV, dipole +1.43 eV and work of separation 1.23 J/m², with a bare ionisation energy of 6.97 eV for LaGaO₃ and Pt–O nearest across (its joined cell's furthest atom, of La, moved 0.59 Å)", "in the same DFT with LaGaO₃ ending in LaO, O₂ at 0.3 Å, Ga₂ at 1.4 Å, LaO₃ at 2.4 Å (the cut goes through a plane of LaO₃, and leaves it partly filled, with LaO), which ranks 0.03 J/m² behind: electron barrier 2.77 eV, hole barrier 2.73 eV, dipole +1.53 eV and work of separation 1.25 J/m², with a bare ionisation energy of 7.07 eV for LaGaO₃ and Pt–O nearest across (its joined cell's furthest atom, of O, moved 0.74 Å)", "another pair of endings ties with the first, in this ranking or in the potential's alone, so its values could have come first"], "bonding": "shortest distance across 2.05 Å (Pt–O, the film's atom first); contacts within 1.17 times their covalent radii and 0.7 Å of both atoms' shortest: Pt–O 5.7 per nm² at 2.05–2.08 Å, Pt–Ga 1.9 per nm² at 2.62 Å, Pt–La 1.9 per nm² at 2.67 Å", "structure": {"cell_A": [[5.51, 0.0, 0.0], [0.0, 9.515, 0.0], [0.0, 0.0, 48.0]], "symbols": "O O La O Ga Ga O La O O O O La O Ga Ga O La O O O O La O Ga Ga O La O O O O La O Ga Ga O La O O O O La O Ga Ga O La O O O O La O Ga Ga O La O O O O La O Ga Ga O La O O O O La O Ga Ga O La O O O O La O Ga Ga O La O O Pt Pt Pt Pt Pt Pt Pt Pt Pt Pt Pt Pt Pt Pt Pt Pt Pt Pt Pt Pt Pt Pt Pt Pt Pt Pt Pt Pt Pt Pt Pt Pt Pt Pt Pt Pt Pt Pt Pt Pt Pt Pt Pt Pt Pt Pt Pt Pt", "substrate_atoms": 90, "positions_from_the_learned_potential_A": [[1.87, 9.0, 7.51], [5.1, 1.42, 7.3], [2.83, 1.56, 7.4], [1.74, 3.72, 7.43], [2.76, 4.68, 8.55], [0.24, 0.06, 8.36], [4.14, 5.79, 8.97], [2.73, 7.88, 9.41], [1.26, 1.2, 9.53], [3.32, 3.13, 9.49], [0.29, 8.03, 9.53], [3.96, 0.41, 9.51], [0.16, 3.27, 9.43], [1.48, 5.42, 9.73], [5.45, 6.35, 10.48], [2.82, 1.59, 10.63], [4.01, 7.24, 11.44], [5.48, 9.44, 11.6], [1.57, 2.73, 11.68], [5.13, 4.72, 11.58], [2.39, 0.01, 11.74], [4.3, 2.03, 11.8], [2.72, 4.86, 11.85], [1.24, 6.99, 11.94], [2.76, 7.94, 12.81], [0.0, 3.18, 12.81], [4.28, 8.88, 13.65], [2.78, 1.53, 13.83], [1.23, 4.29, 13.89], [3.14, 6.33, 13.89], [0.38, 1.63, 13.97], [3.99, 3.66, 13.98], [0.03, 6.42, 14.03], [1.52, 8.58, 14.22], [0.0, 0.01, 15.05], [2.76, 4.77, 15.05], [3.99, 0.95, 15.89], [5.48, 3.11, 16.08], [1.52, 5.88, 16.13], [5.13, 7.91, 16.13], [2.37, 3.21, 16.22], [4.28, 5.24, 16.22], [2.73, 8.01, 16.27], [1.23, 0.65, 16.46], [2.76, 1.59, 17.3], [0.0, 6.35, 17.3], [4.28, 2.54, 18.13], [2.78, 4.69, 18.32], [1.23, 7.46, 18.37], [3.14, 9.49, 18.38], [0.38, 4.79, 18.46], [3.99, 6.82, 18.46], [0.03, 0.08, 18.52], [1.52, 2.24, 18.7], [0.0, 3.18, 19.54], [2.76, 7.94, 19.54], [3.99, 4.12, 20.37], [5.48, 6.28, 20.56], [1.52, 9.05, 20.61], [5.13, 1.56, 20.62], [2.37, 6.38, 20.7], [4.28, 8.41, 20.7], [2.73, 1.66, 20.76], [1.23, 3.82, 20.94], [2.76, 4.78, 21.78], [5.5, 9.51, 21.79], [4.26, 5.71, 22.66], [2.77, 7.85, 22.87], [1.2, 1.12, 22.86], [3.12, 3.15, 22.81], [0.34, 7.96, 22.98], [3.93, 0.45, 22.89], [0.03, 3.26, 22.97], [1.52, 5.44, 23.15], [0.04, 6.35, 24.1], [2.76, 1.59, 23.93], [4.01, 7.22, 24.97], [5.47, 9.34, 25.12], [1.62, 2.81, 25.11], [5.23, 4.68, 25.0], [2.35, 0.01, 25.14], [4.36, 2.03, 24.99], [2.79, 4.96, 25.23], [1.37, 7.02, 25.4], [2.77, 7.83, 26.42], [5.45, 3.17, 26.13], [4.1, 9.03, 27.08], [2.8, 1.59, 26.95], [0.35, 1.66, 27.19], [3.89, 3.76, 27.07], [0.07, 3.17, 40.7], [4.2, 2.38, 38.37], [1.45, 3.97, 36.08], [0.06, 3.23, 33.84], [4.25, 2.47, 31.64], [4.18, 4.17, 29.06], [4.2, 0.79, 40.7], [2.83, 9.51, 38.37], [0.07, 1.59, 36.08], [4.19, 0.79, 33.83], [2.81, 9.5, 31.57], [2.85, 1.73, 29.59], [2.83, 3.17, 40.7], [1.45, 2.38, 38.37], [4.2, 3.97, 36.08], [2.82, 3.21, 33.84], [1.41, 2.49, 31.64], [1.42, 4.14, 29.05], [1.45, 0.79, 40.7], [0.07, 9.51, 38.37], [2.82, 1.59, 36.08], [1.43, 0.79, 33.82], [0.06, 0.03, 31.46], [0.13, 1.7, 29.25], [0.07, 7.93, 40.7], [4.2, 7.14, 38.37], [1.45, 8.72, 36.08], [0.06, 7.93, 33.76], [4.18, 7.18, 31.33], [4.25, 8.79, 29.1], [4.2, 5.55, 40.7], [2.83, 4.76, 38.37], [0.07, 6.34, 36.08], [4.19, 5.59, 33.72], [2.81, 4.84, 31.39], [2.8, 6.5, 28.67], [2.83, 7.93, 40.7], [1.45, 7.14, 38.37], [4.2, 8.72, 36.08], [2.81, 7.91, 33.76], [1.43, 7.17, 31.38], [1.48, 8.79, 29.05], [1.45, 5.55, 40.7], [0.07, 4.76, 38.37], [2.82, 6.34, 36.08], [1.44, 5.58, 33.72], [0.03, 4.85, 31.36], [0.09, 6.47, 28.95]], "relaxed_positions_A": [[1.87, 9.0, 7.51], [5.1, 1.42, 7.3], [2.83, 1.56, 7.4], [1.74, 3.72, 7.43], [2.76, 4.68, 8.55], [0.24, 0.06, 8.36], [4.14, 5.79, 8.97], [2.73, 7.88, 9.41], [1.26, 1.2, 9.53], [3.32, 3.13, 9.49], [0.29, 8.03, 9.53], [3.96, 0.41, 9.51], [0.16, 3.27, 9.43], [1.48, 5.42, 9.73], [5.45, 6.35, 10.48], [2.82, 1.59, 10.63], [4.01, 7.24, 11.44], [5.48, 9.44, 11.6], [1.57, 2.73, 11.68], [5.13, 4.72, 11.58], [2.39, 0.01, 11.74], [4.3, 2.03, 11.8], [2.72, 4.86, 11.85], [1.24, 6.99, 11.94], [2.76, 7.94, 12.81], [0.0, 3.18, 12.81], [4.28, 8.88, 13.65], [2.78, 1.53, 13.83], [1.23, 4.29, 13.89], [3.14, 6.33, 13.89], [0.38, 1.63, 13.97], [3.99, 3.66, 13.98], [0.03, 6.42, 14.03], [1.52, 8.58, 14.22], [0.0, 0.01, 15.05], [2.76, 4.77, 15.05], [3.99, 0.95, 15.89], [5.48, 3.11, 16.08], [1.52, 5.88, 16.13], [5.13, 7.91, 16.13], [2.37, 3.21, 16.22], [4.28, 5.24, 16.22], [2.73, 8.01, 16.27], [1.23, 0.65, 16.46], [2.76, 1.59, 17.3], [0.0, 6.35, 17.3], [4.28, 2.54, 18.13], [2.78, 4.69, 18.32], [1.23, 7.46, 18.37], [3.14, 9.49, 18.38], [0.38, 4.79, 18.46], [3.99, 6.82, 18.46], [0.03, 0.08, 18.52], [1.52, 2.24, 18.7], [0.0, 3.18, 19.54], [2.76, 7.94, 19.54], [3.99, 4.12, 20.37], [5.48, 6.28, 20.56], [1.52, 9.05, 20.61], [5.13, 1.56, 20.62], [2.37, 6.38, 20.7], [4.28, 8.41, 20.7], [2.73, 1.66, 20.76], [1.23, 3.82, 20.94], [2.76, 4.77, 21.77], [5.5, 9.51, 21.79], [4.25, 5.71, 22.67], [2.77, 7.84, 22.85], [1.2, 1.12, 22.87], [3.11, 3.14, 22.82], [0.35, 7.96, 22.98], [3.94, 0.44, 22.9], [0.03, 3.26, 22.95], [1.52, 5.43, 23.16], [0.05, 6.34, 24.1], [2.75, 1.58, 23.93], [4.03, 7.23, 24.98], [5.47, 9.34, 25.11], [1.6, 2.82, 25.13], [5.22, 4.68, 25.01], [2.33, 0.02, 25.15], [4.34, 2.03, 25.0], [2.8, 4.94, 25.22], [1.4, 7.01, 25.41], [2.79, 7.81, 26.42], [5.44, 3.17, 26.13], [4.08, 9.04, 27.08], [2.78, 1.59, 26.95], [0.35, 1.68, 27.21], [3.9, 3.75, 27.09], [0.07, 3.21, 40.71], [4.2, 2.41, 38.38], [1.44, 4.0, 36.09], [0.07, 3.25, 33.85], [4.26, 2.48, 31.64], [4.16, 4.16, 29.08], [4.2, 0.83, 40.71], [2.82, 9.55, 38.38], [0.06, 1.62, 36.09], [4.2, 0.82, 33.84], [2.81, 9.5, 31.59], [2.83, 1.71, 29.62], [2.82, 3.21, 40.71], [1.44, 2.41, 38.38], [4.2, 4.0, 36.09], [2.83, 3.23, 33.85], [1.42, 2.5, 31.65], [1.43, 4.15, 29.13], [1.45, 0.83, 40.71], [0.07, 9.55, 38.38], [2.82, 1.62, 36.09], [1.43, 0.81, 33.84], [0.07, 0.04, 31.49], [0.1, 1.7, 29.28], [0.07, 7.97, 40.71], [4.2, 7.17, 38.38], [1.44, 8.76, 36.09], [0.05, 7.95, 33.77], [4.18, 7.19, 31.34], [4.23, 8.78, 29.12], [4.2, 5.59, 40.71], [2.82, 4.79, 38.38], [0.06, 6.38, 36.09], [4.19, 5.6, 33.74], [2.81, 4.85, 31.43], [2.8, 6.5, 28.7], [2.82, 7.97, 40.71], [1.44, 7.17, 38.38], [4.2, 8.76, 36.09], [2.81, 7.93, 33.77], [1.42, 7.16, 31.41], [1.47, 8.79, 29.11], [1.45, 5.59, 40.71], [0.07, 4.79, 38.38], [2.82, 6.38, 36.09], [1.43, 5.59, 33.76], [0.02, 4.86, 31.4], [0.09, 6.47, 28.98]], "largest_force_eV_per_A": 0.021}, "notes_on_the_results": {"warnings": ["LaGaO₃'s bare levels, and so the dipole, are those of its partly filled plane, and may be far from a real surface's. So may the line-up, where the crystals hardly bond."]}, "run_times": ["structure search with the learned potential PET-MAD and D3 (138 atoms): 450 s on 16 vCPUs (AMD EPYC).", "r²SCAN+rVV10 potentials and edges of a bulk crystal in our DFT code (20 atoms): 6 s on 16 vCPUs (AMD EPYC).", "HSE06 band edges of a bulk crystal in our DFT code (20 atoms): 12 s on 60 vCPUs (AMD EPYC).", "r²SCAN+rVV10 relaxation of a slab in our DFT code, 7 runs (48 to 138 atoms): 53 to 813 s each on 16 vCPUs (AMD EPYC, Intel Xeon).", "r²SCAN+rVV10 single point of a slab in our DFT code, 7 runs (48 to 138 atoms): 99 to 453 s each on 16 vCPUs (AMD EPYC, Intel Xeon)."]}